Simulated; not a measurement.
{"series": "The cleavage of zinc-blende GaN", "what_changes": "the plane", "about": "These values are gathered from the members' own records, and the series may have further members that aren't given here. A pair of members is compared in the methods that have both. The methods disagree on it if two put it in opposite orders, each by more than any stated margin, and it's otherwise too close to tell if one is within that margin. Signs are counted likewise. A percentage is null where the mean size is within the margin. Agreement between methods doesn't show that they're right.", "quantities": [{"quantity": "the lowest relaxed work of separation, in J/m²", "methods_and_checks": ["The work of separation is the energy to part the crystal at a cut, per unit area, and so is the sum of the two new faces' energies. The rigid one moves the two sides apart with no atom relaxed, and the traction is its slope with the opening. r²SCAN relaxed a member in VASP 6.6.1 (a patched build), and any other functional is a single point on its structures, strained to its own lattice but for HSE06 and r²SCAN+rVV10. On the cases calculated so far, the main method missed its check against published measurements, most of them taken from abstracts or at second hand: Griffith's toughness was off by 31% (0.18 MPa√m) at the median of 37 measured planes of brittle crystals, and too low in 25, and the order was right in 92% of the pairs whose measurements differ by over 30%. The plane of lowest toughness was one that is seen to cleave most readily in 36 of 47 crystals."], "members": [{"member": "(1 1 1)", "note": "The narrow slab's relaxation reaches its held middle, whose bonds changed by up to 0.3% and whose forces reach 0.5 eV/Å. So a thicker slab may give a lower work. The narrow slab relaxed without the dipole correction, though its faces' levels differ by 1.2 eV. With it its ions would move a little, and those levels with them. The cut's two faces differ, and charge or a field can pass between them through so thin a slab. The work may then depend on its thickness. The rigid cut has no gap, as is usual for a polar cut, whose work may be much lower with a stepped cut in a larger cell than was searched. HSE06 gave no result in the wider cell. One of its runs didn't converge, or ran out of time, from either of two starts. ", "r2SCAN": 5.34, "PBEsol": 5.1, "r2SCAN+rVV10": 5.77}, {"member": "(1 1 0)", "r2SCAN": 4.02, "PBEsol": 3.88, "r2SCAN+rVV10": 4.46, "HSE06": 3.86}], "agreement": {"margin": 0.03, "all methods": {"on_each_member's_sign": {"agree": 2, "disagree": 0}, "on_each_pair's_order": {"agree": 1, "disagree": 0}}, "PBEsol against r2SCAN": {"on_each_member's_sign": {"agree": 2, "disagree": 0}, "on_each_pair's_order": {"agree": 1, "disagree": 0}, "mean_difference": -0.19, "mean_absolute_difference_as_percent_of_the_mean_size": 4.1, "mean_absolute_difference_in_changes_between_members_as_percent_of_their_mean_size": 7.6}, "r2SCAN+rVV10 against r2SCAN": {"on_each_member's_sign": {"agree": 2, "disagree": 0}, "on_each_pair's_order": {"agree": 1, "disagree": 0}, "mean_difference": 0.435, "mean_absolute_difference_as_percent_of_the_mean_size": 9.3, "mean_absolute_difference_in_changes_between_members_as_percent_of_their_mean_size": 0.8}}}, {"quantity": "the rigid work of separation, in J/m²", "methods_and_checks": ["The work of separation is the energy to part the crystal at a cut, per unit area, and so is the sum of the two new faces' energies. The rigid one moves the two sides apart with no atom relaxed, and the traction is its slope with the opening. r²SCAN relaxed a member in VASP 6.6.1 (a patched build), and any other functional is a single point on its structures, strained to its own lattice but for HSE06 and r²SCAN+rVV10. On the cases calculated so far, the main method missed its check against published measurements, most of them taken from abstracts or at second hand: Griffith's toughness was off by 31% (0.18 MPa√m) at the median of 37 measured planes of brittle crystals, and too low in 25, and the order was right in 92% of the pairs whose measurements differ by over 30%. The plane of lowest toughness was one that is seen to cleave most readily in 36 of 47 crystals."], "members": [{"member": "(1 1 1)", "note": "The narrow slab's relaxation reaches its held middle, whose bonds changed by up to 0.3% and whose forces reach 0.5 eV/Å. So a thicker slab may give a lower work. The narrow slab relaxed without the dipole correction, though its faces' levels differ by 1.2 eV. With it its ions would move a little, and those levels with them. The cut's two faces differ, and charge or a field can pass between them through so thin a slab. The work may then depend on its thickness. The rigid cut has no gap, as is usual for a polar cut, whose work may be much lower with a stepped cut in a larger cell than was searched. HSE06 gave no result in the wider cell. One of its runs didn't converge, or ran out of time, from either of two starts. ", "r2SCAN": 6.67, "PBEsol": 6.54, "r2SCAN+rVV10": 7.01}, {"member": "(1 1 0)", "r2SCAN": 5.1, "PBEsol": 4.92, "r2SCAN+rVV10": 5.54}], "agreement": {"margin": 0.03, "all methods": {"on_each_member's_sign": {"agree": 2, "disagree": 0}, "on_each_pair's_order": {"agree": 1, "disagree": 0}}, "PBEsol against r2SCAN": {"on_each_member's_sign": {"agree": 2, "disagree": 0}, "on_each_pair's_order": {"agree": 1, "disagree": 0}, "mean_difference": -0.155, "mean_absolute_difference_as_percent_of_the_mean_size": 2.6, "mean_absolute_difference_in_changes_between_members_as_percent_of_their_mean_size": 3.2}, "r2SCAN+rVV10 against r2SCAN": {"on_each_member's_sign": {"agree": 2, "disagree": 0}, "on_each_pair's_order": {"agree": 1, "disagree": 0}, "mean_difference": 0.39, "mean_absolute_difference_as_percent_of_the_mean_size": 6.6, "mean_absolute_difference_in_changes_between_members_as_percent_of_their_mean_size": 6.4}}}, {"quantity": "the peak of the rigid traction, in GPa", "methods_and_checks": ["The work of separation is the energy to part the crystal at a cut, per unit area, and so is the sum of the two new faces' energies. The rigid one moves the two sides apart with no atom relaxed, and the traction is its slope with the opening. r²SCAN relaxed a member in VASP 6.6.1 (a patched build), and any other functional is a single point on its structures, strained to its own lattice but for HSE06 and r²SCAN+rVV10. On the cases calculated so far, the main method missed its check against published measurements, most of them taken from abstracts or at second hand: Griffith's toughness was off by 31% (0.18 MPa√m) at the median of 37 measured planes of brittle crystals, and too low in 25, and the order was right in 92% of the pairs whose measurements differ by over 30%. The plane of lowest toughness was one that is seen to cleave most readily in 36 of 47 crystals."], "members": [{"member": "(1 1 1)", "note": "The narrow slab's relaxation reaches its held middle, whose bonds changed by up to 0.3% and whose forces reach 0.5 eV/Å. So a thicker slab may give a lower work. The narrow slab relaxed without the dipole correction, though its faces' levels differ by 1.2 eV. With it its ions would move a little, and those levels with them. The cut's two faces differ, and charge or a field can pass between them through so thin a slab. The work may then depend on its thickness. The rigid cut has no gap, as is usual for a polar cut, whose work may be much lower with a stepped cut in a larger cell than was searched. HSE06 gave no result in the wider cell. One of its runs didn't converge, or ran out of time, from either of two starts. ", "r2SCAN": 46.8, "PBEsol": 44.1, "r2SCAN+rVV10": 47.9}, {"member": "(1 1 0)", "r2SCAN": 38.8, "PBEsol": 37.4, "r2SCAN+rVV10": 40.0}], "agreement": {"margin": 0.3, "all methods": {"on_each_member's_sign": {"agree": 2, "disagree": 0}, "on_each_pair's_order": {"agree": 1, "disagree": 0}}, "PBEsol against r2SCAN": {"on_each_member's_sign": {"agree": 2, "disagree": 0}, "on_each_pair's_order": {"agree": 1, "disagree": 0}, "mean_difference": -2.05, "mean_absolute_difference_as_percent_of_the_mean_size": 4.8, "mean_absolute_difference_in_changes_between_members_as_percent_of_their_mean_size": 16.2}, "r2SCAN+rVV10 against r2SCAN": {"on_each_member's_sign": {"agree": 2, "disagree": 0}, "on_each_pair's_order": {"agree": 1, "disagree": 0}, "mean_difference": 1.15, "mean_absolute_difference_as_percent_of_the_mean_size": 2.7, "mean_absolute_difference_in_changes_between_members_as_percent_of_their_mean_size": 1.3}}}, {"quantity": "Griffith's toughness at its least, in MPa√m", "methods_and_checks": ["The work of separation is the energy to part the crystal at a cut, per unit area, and so is the sum of the two new faces' energies. The rigid one moves the two sides apart with no atom relaxed, and the traction is its slope with the opening. r²SCAN relaxed a member in VASP 6.6.1 (a patched build), and any other functional is a single point on its structures, strained to its own lattice but for HSE06 and r²SCAN+rVV10. On the cases calculated so far, the main method missed its check against published measurements, most of them taken from abstracts or at second hand: Griffith's toughness was off by 31% (0.18 MPa√m) at the median of 37 measured planes of brittle crystals, and too low in 25, and the order was right in 92% of the pairs whose measurements differ by over 30%. The plane of lowest toughness was one that is seen to cleave most readily in 36 of 47 crystals."], "members": [{"member": "(1 1 1)", "note": "The narrow slab's relaxation reaches its held middle, whose bonds changed by up to 0.3% and whose forces reach 0.5 eV/Å. So a thicker slab may give a lower work. The narrow slab relaxed without the dipole correction, though its faces' levels differ by 1.2 eV. With it its ions would move a little, and those levels with them. The cut's two faces differ, and charge or a field can pass between them through so thin a slab. The work may then depend on its thickness. The rigid cut has no gap, as is usual for a polar cut, whose work may be much lower with a stepped cut in a larger cell than was searched. HSE06 gave no result in the wider cell. One of its runs didn't converge, or ran out of time, from either of two starts. ", "r2SCAN": 1.28}, {"member": "(1 1 0)", "r2SCAN": 1.05}]}]}